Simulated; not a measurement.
{"series": "The wires of Ru2Si (space group Pnma) along [010]", "what_changes": "the diameter, and with it the cross-section's shape and any surplus element", "about": "These values are gathered from the members' own records, and the series may have further members that aren't given here. A pair of members is compared in the methods that have both. The methods disagree on it if two put it in opposite orders, each by more than any stated margin, and it's otherwise too close to tell if one is within that margin. Signs are counted likewise. A percentage is null where the mean size is within the margin. Agreement between methods doesn't show that they're right.", "quantities": [{"quantity": "the ballistic conductance per area along [010], in 1/(fΩ m²)", "methods_and_checks": ["Plane-wave DFT in VASP, for perfect, free-standing cuts through the crystal, relaxed in r²SCAN in their shortest repeat, and scaled to each other method's lattice. Sizes are nominal. The ballistic conductance counts the open channels at 300 K, and isn't a resistivity. It hasn't been checked against measurements."], "members": [{"member": "0.45 nm, of Ru3Si2", "note": "It has moments in r²SCAN, unlike the bulk in these runs. r²SCAN tends to overestimate a metal's moments, so they may be too large or spurious. In r²SCAN a start from larger moments didn't settle or gave no result.", "r²SCAN": 0.762, "PBEsol": 0.984, "RPBE": 0.845}, {"member": "0.61 nm, of Ru6Si3", "note": "It has moments in r²SCAN, unlike the bulk in these runs. r²SCAN tends to overestimate a metal's moments, so they may be too large or spurious. In r²SCAN a start from larger moments didn't settle or gave no result.", "r²SCAN": 0.555, "PBEsol": 0.867, "RPBE": 0.774}, {"member": "0.79 nm, of Ru10Si5", "note": "It has moments in r²SCAN, unlike the bulk in these runs. r²SCAN tends to overestimate a metal's moments, so they may be too large or spurious. The methods differ by over half on the largest moment, which is part of their spread. In RPBE the conductance changes by over half within 0.1 eV of the chemical potential, so a small error in the levels would move it much.", "r²SCAN": 0.437, "PBEsol": 0.593, "RPBE": 0.431}, {"member": "0.93 nm, of Ru14Si7", "note": "In RPBE the structure from r²SCAN's first relaxation is over 10 meV lower than this one, and has a conductance that differs by over a tenth. So any agreement between the methods rests on this structure. It has moments in r²SCAN, unlike the bulk in these runs. r²SCAN tends to overestimate a metal's moments, so they may be too large or spurious. The methods differ by over half on the largest moment, which is part of their spread. In r²SCAN two starts ended in different states of the spins, and this is the lowest that we found.", "r²SCAN": 0.427, "PBEsol": 0.396, "RPBE": 0.446}], "agreement": {"margin": 0.02, "all methods": {"on_each_member's_sign": {"agree": 4, "disagree": 0}, "on_each_pair's_order": {"agree": 5, "disagree": 0, "too_close_to_tell": 1}}, "PBEsol against r²SCAN": {"on_each_member's_sign": {"agree": 4, "disagree": 0}, "on_each_pair's_order": {"agree": 5, "disagree": 0, "too_close_to_tell": 1}, "mean_difference": 0.165, "mean_absolute_difference_as_percent_of_the_mean_size": 33.1, "mean_absolute_difference_in_changes_between_members_as_percent_of_their_mean_size": 97.5}, "RPBE against r²SCAN": {"on_each_member's_sign": {"agree": 4, "disagree": 0}, "on_each_pair's_order": {"agree": 5, "disagree": 0, "too_close_to_tell": 1}, "mean_difference": 0.0787, "mean_absolute_difference_as_percent_of_the_mean_size": 15.0, "mean_absolute_difference_in_changes_between_members_as_percent_of_their_mean_size": 65.8}}}, {"quantity": "the excess energy over the bulk and any surplus element, for the nominal surface, in J/m²", "methods_and_checks": ["Plane-wave DFT in VASP, for perfect, free-standing cuts through the crystal, relaxed in r²SCAN in their shortest repeat, and scaled to each other method's lattice. Sizes are nominal. The ballistic conductance counts the open channels at 300 K, and isn't a resistivity. It hasn't been checked against measurements."], "members": [{"member": "0.45 nm, of Ru3Si2", "note": "It has moments in r²SCAN, unlike the bulk in these runs. r²SCAN tends to overestimate a metal's moments, so they may be too large or spurious. In r²SCAN a start from larger moments didn't settle or gave no result.", "r²SCAN": 2.57, "PBEsol": 2.81, "RPBE": 2.18}, {"member": "0.61 nm, of Ru6Si3", "note": "It has moments in r²SCAN, unlike the bulk in these runs. r²SCAN tends to overestimate a metal's moments, so they may be too large or spurious. In r²SCAN a start from larger moments didn't settle or gave no result.", "r²SCAN": 2.67, "PBEsol": 3.0, "RPBE": 2.32}, {"member": "0.79 nm, of Ru10Si5", "note": "It has moments in r²SCAN, unlike the bulk in these runs. r²SCAN tends to overestimate a metal's moments, so they may be too large or spurious. The methods differ by over half on the largest moment, which is part of their spread. In RPBE the conductance changes by over half within 0.1 eV of the chemical potential, so a small error in the levels would move it much.", "r²SCAN": 2.79, "PBEsol": 3.06, "RPBE": 2.39}, {"member": "0.93 nm, of Ru14Si7", "note": "In RPBE the structure from r²SCAN's first relaxation is over 10 meV lower than this one, and has a conductance that differs by over a tenth. So any agreement between the methods rests on this structure. It has moments in r²SCAN, unlike the bulk in these runs. r²SCAN tends to overestimate a metal's moments, so they may be too large or spurious. The methods differ by over half on the largest moment, which is part of their spread. In r²SCAN two starts ended in different states of the spins, and this is the lowest that we found.", "r²SCAN": 2.73, "PBEsol": 2.98, "RPBE": 2.36}], "agreement": {"margin": 0.03, "all methods": {"on_each_member's_sign": {"agree": 4, "disagree": 0}, "on_each_pair's_order": {"agree": 4, "disagree": 0, "too_close_to_tell": 2}}, "PBEsol against r²SCAN": {"on_each_member's_sign": {"agree": 4, "disagree": 0}, "on_each_pair's_order": {"agree": 5, "disagree": 0, "too_close_to_tell": 1}, "mean_difference": 0.273, "mean_absolute_difference_as_percent_of_the_mean_size": 10.1, "mean_absolute_difference_in_changes_between_members_as_percent_of_their_mean_size": 40.3}, "RPBE against r²SCAN": {"on_each_member's_sign": {"agree": 4, "disagree": 0}, "on_each_pair's_order": {"agree": 5, "disagree": 0, "too_close_to_tell": 1}, "mean_difference": -0.377, "mean_absolute_difference_as_percent_of_the_mean_size": 14.0, "mean_absolute_difference_in_changes_between_members_as_percent_of_their_mean_size": 23.6}}}]}